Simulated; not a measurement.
{"property": "segregation of a dopant, solute or vacancy to a planar fault", "host": "BAs", "host_structure": "zinc-blende", "fault": "coherent twin boundary on (1 1 1)", "guest": "Tl on a site of B, neutral", "series": ["Guests on sites of B at the coherent twin boundary on (1 1 1) in zinc-blende BAs"], "definition": "A segregation energy is that of the cell with the guest at a site, less that with it at the reference, 7.3 Å from the fault's middle. A negative one means that the fault binds the guest. The twin is a rotated one, which keeps the crystal's polarity. The record is for this charge alone, which needn't be the stable one.", "method": "r²SCAN in VASP 6.6.1, with plane waves and PAW, in a fixed periodic cell of 288 sites, in which the faults lie 17 Å apart and the guest 11.7 Å from its images. The learned potential PET-MAD, which knows no charge, relaxed 24 starts, with the guest or its neighbours pushed off each site. r²SCAN relaxed every atom, from each ideal site, shaken and without symmetry. It took the PAW files As, B and Tl_d, and our own optimiser moved the atoms. Any Bader charges are critic2's, on VASP's grid, and any moments are within the PAW spheres. The plane waves had a cutoff of 400 eV, with Gaussian smearing of 0.01 eV, and energies are taken to zero width. The k-mesh was 2×2×1, shifted off Γ. Each final structure was run with and without spin, unless it had closed shells and a gap of over 0.4 eV, and the lower state kept. HSE06 and PBEsol repeated the main sites as single points on r²SCAN's structures, at 400 and 400 eV. The structures were scaled by 0.998 for PBEsol, which brings the pure host to that functional's own volume. HSE06 began from r²SCAN's spin, at the one k-point (¼, ¼, ¼) and with a coarser grid for the orbitals, and its energies add r²SCAN's change from those to its own mesh and grid. There is no spin–orbit coupling, and no vibration or temperature. Neighbours are listed out to 2.53 Å, or to 1.22 times the nearest one's distance if that is more. The clean fault's and the perfect crystal's values are from smaller cells, with their own meshes and cutoffs.", "known_errors": "No segregation energy has been checked against a measurement. Wider or longer cells moved ten guests' energies by 0.003 eV (3%) on average, and at most by 0.019. A search with about three times the starts, and harder shakes, changed one of 32 cases drawn at random by over 0.01 eV: an interstitial H, by 0.08. None of those guests had a lone pair. Any checks and tests that are quoted were made in another program, our DFT code, on like cells. On 33 cases in semiconductors, the two programs' segregation energies differed on average by 0.005 eV (2%) in r²SCAN and 0.004 (2%) in HSE06, and at most by 0.04 of 1.5 eV.", "segregation_energy_on_the_site_nearest_the_fault's_middle_eV": {"r2SCAN": -0.194, "HSE06": -0.178, "PBEsol": -0.181}, "agreement": "The methods agree on the sign. They span 0.016, or 9% of their mean size.", "sites": [{"height_ang": -1.05, "segregation_energy_eV": {"r2SCAN": -0.194, "HSE06": -0.178, "PBEsol": -0.181}, "r2SCAN": {"without_the_guest": {"stacking": "hexagonal", "neighbours_ang": "3 As at 2.073, 1 As at 2.094"}, "neighbours_ang": "4 As at 2.447", "move_off_the_site_ang": 0.03, "bader_charge_e": 0.2, "gap_on_a_mesh_that_misses_the_band_edges_eV": 1.64}}, {"height_ang": 1.74, "segregation_energy_eV": {"r2SCAN": -0.119, "HSE06": -0.105, "PBEsol": -0.111}, "r2SCAN": {"without_the_guest": {"stacking": "cubic", "neighbours_ang": "1 As at 2.069, 3 As at 2.074"}, "neighbours_ang": "1 As at 2.439, 3 As at 2.456", "move_off_the_site_ang": 0.02, "bader_charge_e": 0.2, "gap_on_a_mesh_that_misses_the_band_edges_eV": 1.63}}, {"height_ang": -3.81, "segregation_energy_eV": {"r2SCAN": 0.044}, "r2SCAN": {"without_the_guest": {"stacking": "cubic", "neighbours_ang": "4 As at 2.073"}, "neighbours_ang": "4 As at 2.439", "move_off_the_site_ang": 0.02, "bader_charge_e": 0.2, "gap_on_a_mesh_that_misses_the_band_edges_eV": 1.66}}, {"height_ang": 4.5, "segregation_energy_eV": {"r2SCAN": 0.008}, "r2SCAN": {"without_the_guest": {"stacking": "cubic", "neighbours_ang": "4 As at 2.072"}, "neighbours_ang": "4 As at 2.442", "move_off_the_site_ang": 0.02, "bader_charge_e": 0.2, "gap_on_a_mesh_that_misses_the_band_edges_eV": 1.65}}, {"height_ang": -6.57, "segregation_energy_eV": {"r2SCAN": 0.001}, "r2SCAN": {"without_the_guest": {"stacking": "cubic", "neighbours_ang": "4 As at 2.073"}, "neighbours_ang": "4 As at 2.442", "move_off_the_site_ang": 0.01, "bader_charge_e": 0.2, "gap_on_a_mesh_that_misses_the_band_edges_eV": 1.66}}, {"height_ang": 7.27, "role": "the reference", "stands_at_eV": 0.0, "r2SCAN": {"without_the_guest": {"stacking": "cubic", "neighbours_ang": "4 As at 2.073"}, "neighbours_ang": "4 As at 2.443", "move_off_the_site_ang": 0.01, "bader_charge_e": 0.2, "gap_on_a_mesh_that_misses_the_band_edges_eV": 1.66}}], "change_in_the_fault's_energy_for_each_percent_of_those_sites_mJ_per_m2": {"about": "It's an estimate for dilute guests spread at random, with no segregation. One part sums the energies on the 4 atomic planes of B nearest the fault, and is uncertain by about 0.3, from the reference alone. The other is from the fault's own stress, as each per cent changes the lattice by +0.31%, taken as alike along all axes.", "r2SCAN": -0.6, "its_parts": {"from_the_sites": -4.2, "from_the_lattice": 3.6}}, "relaxation_volume_at_the_reference_from_the_cell's_pressure_r2SCAN_ang3": 25.6, "clean_fault_r2SCAN": {"energy_mJ_per_m2": 15.7, "expansion_along_the_normal_ang": 0.021, "volume_for_each_site_ang3": 13.73}, "perfect_crystal_r2SCAN": {"space_group": "F-43m (216)", "unstrained_cell_to_which_the_indices_refer": {"a_ang": 4.787, "b_ang": 4.787, "c_ang": 4.787, "alpha": 90.0, "beta": 90.0, "gamma": 90.0}, "bulk_modulus_at_fixed_shape_and_sites_GPa": 142, "unstrained_gap_on_its_own_denser_mesh_eV": 1.4}, "structures_r2SCAN": {"about": "The atoms are those nearest the guest, in Å from it, with z along the fault's normal.", "cell_ang": [[10.154, -5.862, 0.0], [0.0, 11.725, 0.0], [0.0, 0.0, 33.204]], "at_a_height_of_-1.05_ang": ["Tl 0.000 0.000 0.000", "As 0.000 -2.294 -0.849", "As -1.987 1.147 -0.849", "As 1.987 1.147 -0.850", "As 0.000 0.001 2.449", "B -1.722 -3.017 -0.038", "B 1.723 -3.017 -0.038", "B -3.474 0.017 -0.038", "B -1.751 3.000 -0.038", "B 1.753 3.000 -0.038", "B 3.475 0.017 -0.038", "B 1.732 1.001 2.852", "B -0.001 -2.000 2.852", "B -1.733 1.001 2.852", "B -1.743 1.007 -2.874", "B 0.001 -2.014 -2.874", "B 1.745 1.007 -2.874"], "at_the_reference": ["Tl 0.000 0.000 0.000", "As 0.000 -2.295 -0.835", "As 0.001 0.000 2.443", "As 1.988 1.148 -0.835", "As -1.988 1.148 -0.835", "B 1.747 3.001 -0.021", "B 3.472 0.012 -0.020", "B -1.725 -3.013 -0.020", "B 1.726 -3.012 -0.020", "B -3.472 0.012 -0.020", "B -1.746 3.001 -0.020", "B -1.732 -1.001 2.844", "B 0.001 2.001 2.844", "B 1.734 -1.001 2.844", "B 1.746 1.008 -2.859", "B 0.000 -2.015 -2.859", "B -1.745 1.008 -2.859"]}, "run_times": ["r²SCAN relaxation of the perfect crystal, in VASP (2 atoms): 78 s on 16 vCPUs (AMD EPYC).", "r²SCAN relaxation of a fault, with single points of it and of the perfect crystal, in VASP (24 atoms): 210 s on 32 vCPUs (AMD EPYC).", "a search of a guest's sites and forms on the learned potential PET-MAD (288 atoms): 174 s on 16 vCPUs (AMD EPYC).", "r²SCAN runs of the wide cell without a guest, in VASP, 2 runs (288 atoms): 1,033 to 4,587 s each on 32 vCPUs (AMD EPYC, Intel Xeon).", "r²SCAN relaxation and single point of a guest at one site, in VASP, 6 runs (288 atoms): 4,359 to 5,832 s each on 32 vCPUs (AMD EPYC, Intel Xeon).", "HSE06 single points on r²SCAN's structures, in VASP, 3 runs (288 atoms): 4,352 to 4,952 s each on 32 vCPUs (Intel Xeon).", "PBEsol search for the perfect crystal's volume, in VASP (2 atoms): 12 s on 16 vCPUs (AMD EPYC).", "PBEsol single points on r²SCAN's structures, in VASP, 3 runs (288 atoms): 337 to 417 s each on 32 vCPUs (AMD EPYC, Intel Xeon)."]}